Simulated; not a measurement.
{"property": "binding of a point defect to a dislocation", "host": "W", "host_structure": "bcc", "dislocation": "1/2⟨111⟩ edge dislocation", "burgers_vector": "1/2⟨111⟩, 2.73 Å long", "line": "⟨112⟩", "glide_plane": "{110}", "defect": "Fe in place of W", "series": ["Substitutes for W, and its vacancy, at the 1/2⟨111⟩ edge dislocation in W, by defect", "Fe in place of W at the dislocations of W, by dislocation", "Substitutional Fe at the 1/2⟨111⟩ edge dislocation in bcc elements, by host"], "definition": "The defect's energy in the perfect crystal less that at its best place found at the core, each over the same cell without it, so that a positive value means attraction. The defect is defined by the atoms added and removed, and may take any shape.", "cell": "A periodic cell of 609 atoms, 7.7 Å long along the line, has two straight dislocations of opposite sign. Each lies 24 Å from the nearest other, and the cell was strained to cancel its mean normal stresses across the line, which leaves shear stresses of up to 0.2 GPa. One dislocation takes the defect.", "method": "Plane-wave PAW DFT in our DFT code, at 0 K, with no vibrations or spin–orbit coupling. Every run has a cutoff of 330 eV (the middle of its fade, and below the program's default for many elements), with our DFT code's larger frozen core for W, and Gaussian smearing of 0.25 eV. PBEsol relaxed the structures, at its own lattice. The values in r²SCAN and RPBE are single points on those, scaled to each one's own volume. Each supercell's energy follows our DFT code's search for lower electronic states, magnetic ones included. The reference is a perfect supercell of 216 atoms with the same length along the line. Forces are under 0.02 eV/Å, with the atoms over 11 Å across the line from the defect held, on a 1×1×2 k-mesh that is shifted by a quarter step. Half-shifted meshes of 2×2×8 and 3×3×8 in the two cells, run from the same moments with no new search, change PBEsol's binding by +0.02 eV, which is added to each method's value. They also decide between places within 0.08 eV.", "search": "At the core the learned potential PET-OMat made 48 relaxations, from unlike sites and from random leaps. DFT relaxed 6 structures: the lowest of those and some sites picked for their strain or bonding. The perfect crystal was searched likewise, with 1 in DFT.", "known_errors": "This kind of calculation narrowly missed its check against measurements. r²SCAN gave 9 of 13 bindings within a factor of 1.5 (median error 18%), while H in Al, N in Fe, O in Ta and Ag in Al were 36 to 70% too weak. Differences between like cases had 13 of 16 signs right, but a median error of 53%, where 50% was allowed. That covers only the hosts Al, Fe, Ni, Cu, Ag, Ta and W. In a test with embedded-atom potentials, this cell bound a vacancy 6% more strongly in W and 2% more strongly in Fe than a cell over twice as wide. In 5 DFT repeats, a line at least half as long again changed the binding by 0.015 eV (3%) on average. In 11 random cases, a search twice as wide and from another seed changed none by over 0.03 eV (3%). On nine bindings in Al, Cu, Mo and W, eight of them in smaller cells, r²SCAN in VASP differed by 0.012 eV (2%) on average, and by at most 0.035 eV (9%). On 27 in Al, Nb and Ta it differed by 0.029 eV (4%) on average, and most for Fe, whose moments differed too: by 0.12 eV (14%) in Ta, and by 0.23 eV in Nb, where our DFT code found no binding. In 58 tests of r²SCAN, PBEsol and RPBE on small cells, these settings gave forces within 0.5% of those at 600 eV with the default cores.", "doubts": ["Some of these results are doubtful; see the notes after them."], "binding_energy_eV": {"PBEsol": 1.42, "r²SCAN": 1.13, "RPBE": 1.16}, "agreement": "All find attraction. They span 0.29 eV, or 23% of their mean size.", "by_place": {"about": "PBEsol's binding at each unlike place that it relaxed, on the relaxations' mesh, plus the finer meshes' change of the best place's binding. So the other rows can be 0.1 eV off.", "columns": ["x from the core's middle (Å)", "y", "the clean site's volume (% over the crystal's)", "nearest atoms", "binding (eV)"], "rows": [[-0.2, -0.8, -2.8, "12 W at 2.40–2.97 Å", 1.42], [0.7, -0.8, -3.0, "12 W at 2.39–2.97 Å", 1.39], [-1.0, -0.8, -2.9, "12 W at 2.39–2.98 Å", 1.33], [-0.2, -2.9, -5.0, "14 W at 2.57–3.15 Å", 0.43], [0.6, 1.8, 16.7, "10 W at 2.56–3.18 Å", 0.11], [-4.7, -14.0, -0.1, "14 W at 2.70–3.14 Å", -0.01, "between the dislocations"]]}, "structures_in_PBEsol": {"about": "Of the main states. Atoms are given in Å from the guest, with z along the line, and at the core y normal to {110}. The crystal's nearest neighbours are 2.73 Å apart. A Löwdin charge depends on its basis, and suits only a comparison of the two places.", "clean_core": {"atoms_unlike_the_crystal's_by_common_neighbour_analysis_in_7.73_ang_of_line": {"other": 12}}, "at_the_core": {"ang_from_the_core's_middle": 0.8, "side": "the extra half-plane's (compressed)", "clean_site's_Voronoi_volume_percent_over_the_crystal's": -2.8, "nearest_atoms": "12 W at 2.40–2.97 Å", "ang_off_its_site": 0.19, "host_atoms_that_moved_over_0.3_bonds": 0, "Lowdin_charge_e": 0.33, "moment_added_to_the_cell_muB": 0.0, "atoms": ["Fe 0.00 0.00 0.00", "W 2.37 0.31 0.08", "W -2.38 0.33 -0.08", "W -0.86 -2.02 1.28", "W 0.86 -2.03 -1.27", "W 0.81 0.18 2.61", "W -0.81 0.18 -2.62", "W 0.60 2.47 1.27", "W -0.66 2.47 -1.26", "W -1.73 -2.00 -1.29", "W 1.73 -2.01 1.30", "W 1.63 0.22 -2.47", "W -1.63 0.24 2.47", "W 2.73 2.61 -1.24", "W -2.76 2.62 1.25"]}, "in_the_perfect_crystal": {"nearest_atoms": "14 W at 2.71–3.13 Å", "ang_off_its_site": 0.0, "host_atoms_that_moved_over_0.3_bonds": 0, "Lowdin_charge_e": 0.52, "moment_added_to_the_cell_muB": 2.6, "guest's_Hirshfeld_moment_muB": 2.18, "atoms": ["Fe 0.00 0.00 0.00", "W 0.90 -2.21 -1.28", "W -0.90 2.21 1.28", "W 2.71 0.00 0.00", "W -2.71 0.00 0.00", "W -0.90 -2.22 1.28", "W 0.90 0.00 2.56", "W 0.90 2.22 -1.28", "W -0.90 0.00 -2.56", "W 1.81 2.21 1.28", "W -1.81 -2.21 -1.28", "W -1.81 0.00 2.56", "W 1.81 -2.21 1.28", "W 1.81 0.00 -2.56", "W -1.81 2.21 -1.28"]}}, "notes_on_the_results": {"doubts": ["The defect's moment at the core is 2.1 μB in r²SCAN, but its structure was relaxed with 0.0."]}, "run_times": ["PBEsol relaxation of the host alone in the dipole's cell, with a search for lower electronic states, in our DFT code (609 atoms): 160 s on one H200.", "a search of a defect's sites and shapes, with the learned potential PET-OMat, 2 runs (216 to 609 atoms): 61 to 148 s each on 16 vCPUs (AMD EPYC).", "PBEsol relaxation of the defect in the dipole's cell, with a search for lower electronic states, in our DFT code, 4 runs (609 atoms): 135 to 204 s each on one H200.", "PBEsol relaxation of the defect in the dipole's cell, with a search for lower electronic states, in our DFT code, 2 runs (609 atoms): 112 to 204 s each on one H100.", "PBEsol single point of the host alone in the dipole's cell, on a finer mesh, in our DFT code (609 atoms): 91 s on one H200.", "PBEsol single point of the defect in the dipole's cell, on a finer mesh, in our DFT code (609 atoms): 90 s on one H200.", "PBEsol single point of the defect in the dipole's cell, on a finer mesh, in our DFT code (609 atoms): 91 s on one H100.", "r²SCAN single point of the defect in the dipole's cell, with a search for lower electronic states, in our DFT code (609 atoms): 106 s on one H200.", "r²SCAN single point of the host alone in the dipole's cell, with a search for lower electronic states, in our DFT code (609 atoms): 192 s on one H200.", "RPBE single point of the defect in the dipole's cell, with a search for lower electronic states, in our DFT code (609 atoms): 106 s on one H200.", "RPBE single point of the host alone in the dipole's cell, with a search for lower electronic states, in our DFT code (609 atoms): 109 s on one H200.", "PBEsol relaxation of the host alone in the perfect supercell, with a search for lower electronic states, in our DFT code (216 atoms): 879 s on 8 vCPUs (AMD EPYC).", "PBEsol relaxation of the defect in the perfect supercell, with a search for lower electronic states, in our DFT code, which lacked memory, which ended unfinished: 1,335 s on 8 vCPUs (AMD EPYC).", "PBEsol relaxation of the defect in the perfect supercell, with a search for lower electronic states, in our DFT code (216 atoms): 818 s on 16 vCPUs (AMD EPYC).", "PBEsol single point of the host alone in the perfect supercell, on a finer mesh, in our DFT code (216 atoms): 26 s on one H200.", "PBEsol single point of the defect in the perfect supercell, on a finer mesh, in our DFT code (216 atoms): 49 s on one H200.", "r²SCAN single point of the defect in the perfect supercell, with a search for lower electronic states, in our DFT code (216 atoms): 1,616 s on 8 vCPUs (AMD EPYC).", "r²SCAN single point of the host alone in the perfect supercell, with a search for lower electronic states, in our DFT code (216 atoms): 1,447 s on 8 vCPUs (AMD EPYC).", "RPBE single point of the defect in the perfect supercell, with a search for lower electronic states, in our DFT code (216 atoms): 1,362 s on 8 vCPUs (AMD EPYC).", "RPBE single point of the host alone in the perfect supercell, with a search for lower electronic states, in our DFT code (216 atoms): 934 s on 8 vCPUs (AMD EPYC)."]}